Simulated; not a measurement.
{"property": "wetting of a surface by a metal: the energies of its first pseudomorphic layers", "metal": "Cu", "substrate": "Os(0001)", "series": ["Whole layers on Os(0001), by the metal", "Whole layers of Cu, by the substrate"], "slab": "The slab was cut from the bulk crystal, and its lowest 2 atoms are held. Its cell has 8 atoms.", "method": "Plane-wave PAW DFT, with a dipole correction, a 17×17 k-mesh and 0.15 eV of Gaussian smearing, from which the energies are extrapolated to none. r²SCAN+rVV10 (cutoff 570 eV) chose the structures. PBEsol (420 eV), rev-vdW-DF2 (420 eV) and RPBE (420 eV) relaxed those again wherever they give a value, with no wider search. Each of these has its own lattice constant, with r²SCAN+rVV10's c/a. In the DFT code each final energy had a search for lower electronic states with collinear spins, which doesn't try every magnetic order. There is no spin–orbit, zero-point or thermal term, and no vibrations were calculated. The free atom is in each method's lowest state, which needn't be the real atom's.", "search": "Each layer has one atom in the face's smallest cell. It was relaxed from each deep hollow of the best stack so far. Each method then relaxed the best again from a shifted start with no symmetry, while the other places may be saddles. The buried layer began as the first, with its atom and the substrate's top one swapped. The face's smallest cell allows nothing with a longer period, such as a slightly denser or looser layer, a dislocation, a ripple, or an alloy or antiferromagnetic order within a layer, any of which could lie lower. The clean face is unreconstructed too, which favours wetting where the real one reconstructs.", "definitions": "A layer's energy is the best stack's with it less the best without it, for each atom, over the unstrained bulk metal. If the first is negative, a whole layer is lower than large islands on this bare surface, so the metal wets it in equilibrium. If it's positive, this pseudomorphic layer alone doesn't wet.", "known_errors": "This method missed our own mark against measurements. In r²SCAN+rVV10 the first layer's sign gave the observed growth in 29 of 35 pairs, and wrongly said 'wets' in 1 and 'does not wet' in 5, while guessing that metals alone are wetted gets 29. Most of the latter misses are cobalt's. Real growth needn't be in equilibrium, and no nitride or carbide was among those pairs. On twelve of their own faces, metals' layers, which should be zero, were within 0.04 eV of it (about 1% of their cohesive energies). The smallest cell can hold a layer that isn't stable. Growing a stack layer by layer can miss a lower one. ", "layers'_energies_over_the_bulk_metal_eV": {"layer 1": {"r²SCAN+rVV10": -0.23, "PBEsol": -0.24, "rev-vdW-DF2": -0.28, "RPBE": -0.27}, "layer 2": {"r²SCAN+rVV10": 0.04, "PBEsol": 0.05, "rev-vdW-DF2": 0.03, "RPBE": 0.01}, "layer 3": {"r²SCAN+rVV10": 0.09, "PBEsol": 0.09, "rev-vdW-DF2": 0.07, "RPBE": 0.04}}, "agreement_on_the_sign": {"layer 1": "all 4 methods agree", "layer 2": "too close to tell, as a value is within 0.04 eV of zero", "layer 3": "too close to tell, as a value is within 0.04 eV of zero"}, "first_layer's_change_of_the_surface_energy_J_per_m2": {"r²SCAN+rVV10": -0.57, "PBEsol": -0.6, "rev-vdW-DF2": -0.69, "RPBE": -0.67}, "first_layer's_binding_against_free_atoms_eV": {"r²SCAN+rVV10": 4.37, "PBEsol": 4.32, "rev-vdW-DF2": 3.88, "RPBE": 3.31}, "first_layer_buried_under_the_substrate's_top_layer_over_lying_on_it_eV": {"r²SCAN+rVV10": 1.11, "PBEsol": 1.11, "rev-vdW-DF2": 1.12, "RPBE": 1.08}, "free_atom's_unpaired_electrons": {"r²SCAN+rVV10": 1.0, "PBEsol": 1.0, "rev-vdW-DF2": 1.0, "RPBE": 1.0}, "bulk_metal_cohesive_energy_eV": {"r²SCAN+rVV10": 4.14, "PBEsol": 4.08, "rev-vdW-DF2": 3.6, "RPBE": 3.04}, "in_r²SCAN+rVV10": {"surface_cell_ang": [[2.731, 0.0], [1.365, 2.365]], "bulk_metal": "fcc, with a = 3.561 Å", "principal_strains_of_the_layers_percent": {"against its own fcc (111)": [8.5, 8.5]}, "clean_slab": {"work_function_eV": 5.43}, "with 1 layer": {"neighbours_beneath_from_the_first_layer_up": ["3 Os at 2.61 Å, and straight above Os at a depth of 4.17 Å"], "top_layer's_other_places_over_this_one_eV": {"3 Os at 2.63 Å": 0.03}, "bader_charges_from_the_first_layer_up_e": [0.03], "Hirshfeld_moments_from_the_first_layer_up_muB": [0.0], "top_layer's_d_band_centre_within_-10_to_8_eV_of_the_Fermi_level_eV": -2.51, "work_function_eV": 4.71, "atoms_ang": ["Os 0.000 0.000 2.000", "Os 2.731 1.577 4.155", "Os 0.000 0.000 6.299", "Os 2.731 1.577 8.465", "Os 0.000 0.000 10.610", "Os 2.731 1.577 12.772", "Os 0.000 0.000 14.933", "Os 2.731 1.577 17.022", "Cu 4.096 2.365 19.103"]}, "with 2 layers": {"neighbours_beneath_from_the_first_layer_up": ["3 Os at 2.64 Å, and straight above Os at a depth of 4.21 Å", "3 Cu at 2.45 Å"], "top_layer's_other_places_over_this_one_eV": {"3 Cu at 2.46 Å, and straight above Os at a depth of 4.01 Å": 0.02}, "bader_charges_from_the_first_layer_up_e": [0.09, -0.04], "Hirshfeld_moments_from_the_first_layer_up_muB": [0.0, 0.0], "top_layer's_d_band_centre_within_-10_to_8_eV_of_the_Fermi_level_eV": -2.37, "work_function_eV": 4.4, "atoms_ang": ["Os 0.000 0.000 2.000", "Os 2.731 1.577 4.155", "Os 0.000 0.000 6.299", "Os 2.731 1.577 8.464", "Os 0.000 0.000 10.610", "Os 2.731 1.577 12.774", "Os 0.000 0.000 14.927", "Os 2.731 1.577 17.024", "Cu 4.096 2.365 19.139", "Cu 5.462 3.153 21.019"]}, "with 3 layers": {"neighbours_beneath_from_the_first_layer_up": ["1 Os at 2.63 Å and 2 Os at 2.64 Å, and straight above Os at a depth of 4.21 Å", "3 Cu at 2.49 Å", "3 Cu at 2.46 Å, and straight above Os at a depth of 5.93 Å"], "top_layer's_other_places_over_this_one_eV": {"3 Cu at 2.46 Å, and straight above Cu at a depth of 3.82 Å": 0.02}, "bader_charges_from_the_first_layer_up_e": [0.07, 0.02, -0.03], "Hirshfeld_moments_from_the_first_layer_up_muB": [0.0, 0.0, 0.0], "top_layer's_d_band_centre_within_-10_to_8_eV_of_the_Fermi_level_eV": -2.3, "work_function_eV": 4.54, "atoms_ang": ["Os 0.000 0.000 2.000", "Os 2.731 1.577 4.155", "Os -0.002 0.000 6.300", "Os 2.727 1.576 8.465", "Os -0.005 0.000 10.614", "Os 2.724 1.576 12.777", "Os -0.008 0.000 14.931", "Os 2.722 1.576 17.032", "Cu 4.083 2.364 19.145", "Cu 5.445 3.152 21.072", "Cu 6.810 3.941 22.958"]}, "with the buried layer": {"top_atoms_ang": ["Os 2.724 1.580 12.770", "Os -0.007 0.004 14.872", "Cu 2.722 1.582 17.007", "Os 4.086 2.370 19.062"]}}, "run_times": ["r²SCAN+rVV10 relaxation of a bulk metal in the DFT code, 2 runs (1 to 2 atoms): 10 to 18 s each on 8 vCPUs (AMD EPYC).", "r²SCAN+rVV10 relaxation of a clean slab (8 atoms): 87 s on 16 vCPUs (AMD EPYC).", "r²SCAN+rVV10 relaxation of whole layers, with the search for lower states, in the DFT code, 8 runs (9 to 11 atoms): 133 to 357 s each on 8 vCPUs (AMD EPYC).", "r²SCAN+rVV10 relaxation of whole layers from a shifted start, with no symmetry, in the DFT code, 4 runs (9 to 11 atoms): 60 to 98 s each on 8 vCPUs (AMD EPYC).", "PBEsol relaxation of a bulk metal in the DFT code, 2 runs (1 to 2 atoms): 7 to 9 s each on 8 vCPUs (AMD EPYC).", "PBEsol relaxation of a clean slab (8 atoms): 6 s on 16 vCPUs (AMD EPYC).", "PBEsol relaxation of whole layers, with the search for lower states, in the DFT code, 4 runs (9 to 11 atoms): 80 to 180 s each on 8 vCPUs (AMD EPYC, Intel Xeon).", "PBEsol relaxation of whole layers from a shifted start, with no symmetry, in the DFT code, 4 runs (9 to 11 atoms): 28 to 40 s each on 8 vCPUs (AMD EPYC).", "rev-vdW-DF2 relaxation of a bulk metal in the DFT code, 2 runs (1 to 2 atoms): 8 to 17 s each on 8 vCPUs (AMD EPYC).", "rev-vdW-DF2 relaxation of a clean slab (8 atoms): 6 s on 16 vCPUs (AMD EPYC).", "rev-vdW-DF2 relaxation of whole layers, with the search for lower states, in the DFT code, 4 runs (9 to 11 atoms): 89 to 211 s each on 8 vCPUs (AMD EPYC, Intel Xeon).", "rev-vdW-DF2 relaxation of whole layers from a shifted start, with no symmetry, in the DFT code, 4 runs (9 to 11 atoms): 31 to 44 s each on 8 vCPUs (AMD EPYC).", "RPBE relaxation of a bulk metal in the DFT code, 2 runs (1 to 2 atoms): 6 to 9 s each on 8 vCPUs (AMD EPYC).", "RPBE relaxation of a clean slab (8 atoms): 6 s on 16 vCPUs (AMD EPYC).", "RPBE relaxation of whole layers, with the search for lower states, in the DFT code, 4 runs (9 to 11 atoms): 71 to 217 s each on 8 vCPUs (AMD EPYC, Intel Xeon).", "RPBE relaxation of whole layers from a shifted start, with no symmetry, in the DFT code, 4 runs (9 to 11 atoms): 34 to 46 s each on 8 vCPUs (AMD EPYC).", "r²SCAN+rVV10 single point of a clean slab, with the search for lower states, in the DFT code (8 atoms): 70 s on 16 vCPUs (AMD EPYC).", "r²SCAN+rVV10 states of a free atom in the DFT code (1 atoms): 40 s on 8 vCPUs (AMD EPYC).", "PBEsol single point of a clean slab, with the search for lower states, in the DFT code (8 atoms): 37 s on 16 vCPUs (AMD EPYC).", "PBEsol states of a free atom in the DFT code (1 atoms): 11 s on 8 vCPUs (AMD EPYC).", "rev-vdW-DF2 single point of a clean slab, with the search for lower states, in the DFT code (8 atoms): 38 s on 16 vCPUs (AMD EPYC).", "rev-vdW-DF2 states of a free atom in the DFT code (1 atoms): 23 s on 8 vCPUs (AMD EPYC).", "RPBE single point of a clean slab, with the search for lower states, in the DFT code (8 atoms): 37 s on 16 vCPUs (AMD EPYC).", "RPBE states of a free atom in the DFT code (1 atoms): 11 s on 8 vCPUs (AMD EPYC)."]}